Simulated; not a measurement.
{"film": "amorphous In–Ga–Zn oxide (In:Ga:Zn = 2:1:2)", "defect": "one H in an oxygen vacancy", "series": "Single H atoms in oxygen vacancies in amorphous In–Ga–Zn oxide (In:Ga:Zn = 2:1:2), from site to site", "method": "Plane-wave PAW DFT in our DFT code, at the one k-point (¼, ¼, ¼) and at the film's own fixed lattice. r²SCAN found the structures, with the middle of a smooth cutoff at 330 eV in the searches and then at 540 eV. HSE06, DD-PBE0 and HISS are single points at those structures, at 510 eV. DD-PBE0 has 1/ε∞ = 0.265 of exact exchange, by the film's calculated ε∞, and HISS is a double range-separated hybrid. An even number of electrons was relaxed without spin, and then tested for a lower magnetic state in r²SCAN, but in the hybrids only at saddles with a narrow gap. \"HSE06, relaxed\" is no single point, but has each structure converged again in HSE06. At each charge DFT relaxed starting structures about the site, and for a full shell that stayed there a learned potential proposed more. The lowest form at the site was taken, which needn't be the lowest in the cell. Where hops were searched, it then settled, step by step, into any lower minimum that it reaches with its electrons kept, either over less than 0.2 eV or, if that minimum is no hop away, by a way no higher than its lowest hop. Values are for the settled form unless they say otherwise. Only forms with the H on metal were searched, and a hydroxyl beside trapped electrons may lie lower. Further electrons count as the defect's if a metal within 4.2 Å of the H has a good share of them, so their trap may be a new bond beside it. Some starts at −1 moved metals or an O by 1 to 3 Å to make room for one, and how fast such a form arises is unknown. The learned potential followed up only the first round of those starts, and only where that gave a new or lower form. A hop moves an O or H by over 1.5 Å to another site, or changes what an H is bonded to. It keeps any trapped electrons at every minimum and saddle on its way, and in r²SCAN has a barrier back of at least 0.15 eV. Its barrier is r²SCAN's highest saddle over the start, with no zero-point energy or correction for images. Where it has several, those within 0.1 eV of that one were tested too, and some lower ones, as where its prefactor is large. Its rate adds the waiting time over any of them that lengthens the wait by a quarter or more in some method. An untested one may still be the slowest. A rate is along that one way, and counts no time in any minimum but the start. A hop's end may fall further. A single hop may be undone, so these aren't the activation energies of diffusion. Climbing-image nudged elastic bands (NEBs) ran towards the likeliest neighbouring minima. A saddle was sought at each hump, and any that converged was relaxed down both sides, until saddles, or NEBs with no hump, joined the two ends, or a few rounds had run. The lowest hops found are given, with each sort of end in turn. Rates are from harmonic transition-state theory with quantum modes and no thermal expansion, times Skodje and Truhlar's tunnelling factor for a parabolic barrier. A prefactor is one saddle's rate divided by exp(−barrier/kT), so it includes the zero-point energy, which the barrier leaves out. Every method's rate has r²SCAN's prefactor, in which any other mode within 15 cm⁻¹ of zero counts as 15. The modes are the whole cell's, at the lower cutoff. Structures and charges are r²SCAN's. In, Ga and Zn count as bonded to O within 2.65, 2.35 and 2.5 Å, and to H within 2.45, 2.2 and 2.25. A bond to O is broken or made if it passes that by 0.15 Å on both sides. Coordinates are in Å from the O, the vacant site, the H or the middle of two H.", "film's_making": "The film is modelled by 7 cubic, periodic and stoichiometric cells of 161 atoms, with no surface and no hydrogen of their own. A learned potential cooled each from a melt, at 10 K/ps from 1,900 to 700 K, at no pressure. 1 more of this film's cells was dropped for beginning to crystallise. r²SCAN relaxed the cells to zero pressure, though a cube keeps a shear stress of about 1 GPa, and aged them: it put a vacancy (neutral, and +2) or a proton at each O, or a hydride beside each metal atom, relaxed, undid that and relaxed again, and kept any form that was over 0.04 eV lower with no O–O or metal–metal bond. A wider search can still find lower ones. A sputtered or ALD film isn't made so, and its structure may differ.", "known_errors": "At 34 sites r²SCAN's search was repeated with twice the effort and another seed. Of their 50 lowest barriers, 37 stayed within 0.05 eV. The rest moved by a median of 24%, and three several-fold, mostly as the defect began in another form. At the full cutoff and with opposite finite differences, 12 hops' r²SCAN prefactors moved by 0.08 of a decade (root mean square; 20%), but the harmonic approximation itself wasn't tested. Converged again in cells eight times as large, in r²SCAN at the lower cutoff, 61 barriers moved by 0.10 eV (root mean square; 12% of their mean), and most where the defect rearranges the film widely. Nine more had saddles whose filled level lay over r²SCAN's conduction edge or within 0.3 eV of it, and at least four of those ionised. Even with their electrons kept at the defect, the nine fell by 25% on average (17% in HSE06 at those structures), and two by over 75%. At the same structures, 31 r²SCAN barriers differed in VASP by 0.05 eV (root mean square; 6%). Against the RPA at the same structures, 36 barriers of defects with H were on average 12% lower in r²SCAN, and 7 to 8% in HSE06 and DD-PBE0, while HISS's scattered by 12%. For 24 of bare vacancies, the root mean square difference was 5% in HSE06 and DD-PBE0, 10% in r²SCAN and 14% in HISS.", "lab_check": "We found no measured barrier or rate that is known to be this defect's, so these values are unchecked. Models of films' anneals and transistors' drift that were built on like calculations have missed their tests against measurements.", "cell": {"atoms": "In28 Ga14 Zn28 O91", "side_Å": 12.71, "film's_density_g/cm³": 6.03}, "site": "cell 2, site 106 (Ga2Zn), an O that was chosen at random, apart from its cell's others", "charges": [{"charge": "+1", "start": {"vacant_O_site_in_the_perfect_film": {"its_metals_(and_how_many_O_each_has)": "Ga at 1.82 Å (4 O), Ga at 1.85 Å (4 O), Zn at 1.98 Å (4 O)", "Bader_charge_e": -1.33, "electron's_potential_energy_over_the_mean_at_O_eV": -0.21}, "hydrogen_is": "H on metal", "hydrogen": [{"nearest_O_Å": 2.366, "its_metals": "Ga at 1.57 Å (3 O), Zn at 2.03 Å (4 O)", "Bader_charge_e": -0.43}]}, "search": "48 relaxations at neighbouring places, 35 NEBs and 39 saddles", "hops": [{"hop": "from H on metal to a hydroxyl", "saddles_on_the_way": 1, "H_moves_Å": [1.22], "film's_change": {"furthest_move": "O by 0.53 Å", "move_over_0.5_Å": "1 O"}, "saddle": {"its_unstable_mode_moves_most": "H", "hydrogen": [{"nearest_O_Å": 1.259, "next_O_Å": 2.6, "between_those_O_Å": 2.67, "nearest_O's_metals": "Ga at 1.86 Å (4 O), Zn at 2.11 Å (4 O), In at 2.16 Å (6 O)", "Bader_charge_e": 0.15}], "atoms_within_3.5_Å_of_the_moving_H_xyz": "H 0.00 0.00 0.00; O -0.88 0.62 0.66; Ga 1.21 -1.24 -0.71; Zn -1.55 -1.36 0.34; Ga 0.24 1.05 2.08; O -2.11 -0.44 -1.46; In -1.98 1.65 -0.89; O 0.10 2.31 -1.50; O 2.53 -0.31 -1.79; O 2.04 -2.30 0.67; O 1.20 2.47 1.56; O 1.22 -0.24 2.93; O -1.34 -1.76 2.29; O 0.62 -2.77 -1.65; Zn 0.79 -2.15 2.37; In 1.24 1.14 -2.88; Zn 1.12 3.26 -0.22", "imaginary_wavenumber_cm⁻¹": 1218}, "end": {"hydrogen_is": "a hydroxyl", "hydrogen": [{"nearest_O_Å": 0.988, "next_O_Å": 2.28, "between_those_O_Å": 2.8, "nearest_O's_metals": "Ga at 1.90 Å (4 O), In at 2.21 Å (6 O), Zn at 2.32 Å (4 O)", "Bader_charge_e": 0.54}], "trapped_electrons": {"of_the_highest_filled_level": "Ga with 3 O has 22% (and gains 0.82 e), Zn with 4 O has 10% (and gains 0.21 e)", "closest_of_those_metals": "Ga–Zn at 2.58 Å, against 3.08 in the perfect film"}}, "end_over_the_start_eV": {"r²SCAN": 0.73, "HSE06": 0.74, "DD-PBE0": 0.77, "HISS": 0.98, "HSE06, relaxed": 0.74}, "barrier_eV": {"r²SCAN": 0.98, "HSE06": 1.05, "DD-PBE0": 1.08, "HISS": 1.3, "HSE06, relaxed": 1.05}, "barrier's_range_across_methods": {"eV": 0.32, "percent_of_their_mean": 29}, "zero-point_change_eV": -0.08, "rates": {"100 °C": {"prefactor_THz": 250.0, "log10_of_the_rate_per_second": {"r²SCAN": 1.2, "HSE06": 0.2, "DD-PBE0": -0.2, "HISS": -3.2, "HSE06, relaxed": 0.2}, "range_in_decades": 4.3, "H's_rate_over_D's": 3.2}, "250 °C": {"prefactor_THz": 92.0, "log10_of_the_rate_per_second": {"r²SCAN": 4.5, "HSE06": 3.8, "DD-PBE0": 3.5, "HISS": 1.4, "HSE06, relaxed": 3.9}, "range_in_decades": 3.1, "H's_rate_over_D's": 2.2}, "400 °C": {"prefactor_THz": 60.0, "log10_of_the_rate_per_second": {"r²SCAN": 6.4, "HSE06": 5.9, "DD-PBE0": 5.7, "HISS": 4.0, "HSE06, relaxed": 5.9}, "range_in_decades": 2.4, "H's_rate_over_D's": 1.8}}}, {"hop": "from H on metal to a hydroxyl", "saddles_on_the_way": 1, "H_moves_Å": [1.95], "film's_change": {"furthest_move": "Zn by 0.42 Å", "bonds_broken": "1 Zn–O"}, "saddle": {"its_unstable_mode_moves_most": "H", "hydrogen": [{"nearest_O_Å": 1.371, "next_O_Å": 2.53, "between_those_O_Å": 2.74, "nearest_O's_metals": "Zn at 2.02 Å (4 O), In at 2.22 Å (6 O), In at 2.29 Å (6 O), Zn at 2.30 Å (4 O)", "its_metals": "Ga at 1.84 Å (3 O), Zn at 2.05 Å (4 O)", "Bader_charge_e": 0.07}], "atoms_within_3.5_Å_of_the_moving_H_xyz": "H 0.00 0.00 0.00; O -1.27 0.23 -0.45; Ga 1.69 -0.67 0.28; Zn -1.02 -0.64 1.66; O -0.80 1.30 2.02; Zn -0.85 -0.27 -2.37; O 1.27 -2.27 -0.64; In -1.40 2.32 0.29; O -1.55 -2.36 0.82; O 0.99 0.07 -2.78; O 0.65 2.93 -0.36; In 1.77 1.76 -1.76; O 3.06 0.32 -0.70; In -2.98 -1.29 -0.52; O -1.63 -2.10 -2.18; O 2.54 -1.62 1.72", "imaginary_wavenumber_cm⁻¹": 1320}, "end": {"hydrogen_is": "a hydroxyl", "hydrogen": [{"nearest_O_Å": 0.982, "next_O_Å": 2.56, "between_those_O_Å": 2.87, "nearest_O's_metals": "Zn at 2.09 Å (4 O), In at 2.26 Å (6 O), In at 2.31 Å (6 O)", "Bader_charge_e": 0.51}], "trapped_electrons": {"of_the_highest_filled_level": "Ga with 3 O has 23% (and gains 0.81 e), Zn with 3 O has 10% (and gains 0.26 e)", "closest_of_those_metals": "Ga–Zn at 2.66 Å, against 3.08 in the perfect film"}}, "end_over_the_start_eV": {"r²SCAN": 0.5, "HSE06": 0.55, "DD-PBE0": 0.58, "HISS": 0.8, "HSE06, relaxed": 0.54}, "barrier_eV": {"r²SCAN": 1.15, "HSE06": 1.25, "DD-PBE0": 1.28, "HISS": 1.53, "HSE06, relaxed": 1.24}, "barrier's_range_across_methods": {"eV": 0.38, "percent_of_their_mean": 29}, "zero-point_change_eV": -0.09, "rates": {"100 °C": {"prefactor_THz": 1300.0, "log10_of_the_rate_per_second": {"r²SCAN": -0.4, "HSE06": -1.8, "DD-PBE0": -2.2, "HISS": -5.5, "HSE06, relaxed": -1.6}, "range_in_decades": 5.1, "H's_rate_over_D's": 4.7}, "250 °C": {"prefactor_THz": 320.0, "log10_of_the_rate_per_second": {"r²SCAN": 3.4, "HSE06": 2.5, "DD-PBE0": 2.2, "HISS": -0.2, "HSE06, relaxed": 2.6}, "range_in_decades": 3.6, "H's_rate_over_D's": 2.4}, "400 °C": {"prefactor_THz": 190.0, "log10_of_the_rate_per_second": {"r²SCAN": 5.7, "HSE06": 4.9, "DD-PBE0": 4.7, "HISS": 2.9, "HSE06, relaxed": 5.0}, "range_in_decades": 2.8, "H's_rate_over_D's": 1.9}}}, {"hop": "H moves among the metals", "saddles_on_the_way": 3, "H_moves_Å": [4.39], "film's_change": {"furthest_move": "Zn by 1.14 Å", "move_over_0.5_Å": "3 Zn, 1 Ga and 1 O", "bonds_broken": "1 In–O and 2 Zn–O", "bonds_made": "1 Ga–O and 3 Zn–O"}, "saddle": {"its_unstable_mode_moves_most": "H", "hydrogen": [{"nearest_O_Å": 2.315, "its_metals": "Zn at 1.58 Å (3 O), In at 2.23 Å (5 O)", "Bader_charge_e": -0.42}], "atoms_within_3.5_Å_of_the_moving_H_xyz": "H 0.00 0.00 0.00; Zn 0.04 -1.51 -0.44; In -0.05 1.40 -1.73; O 1.03 2.07 -0.04; O -0.12 -0.59 -2.50; O 0.49 -2.04 1.52; Ga 2.21 1.02 1.02; O 0.98 1.19 2.47; In 0.29 -0.67 3.11; O -2.06 2.24 -1.02; O -2.80 -1.01 -1.20; Zn 0.16 2.86 1.49; O -0.25 -3.25 -1.21", "imaginary_wavenumber_cm⁻¹": 148}, "end": {"hydrogen_is": "H on metal", "hydrogen": [{"nearest_O_Å": 2.505, "its_metals": "Zn at 1.78 Å (4 O), In at 1.95 Å (4 O)", "Bader_charge_e": -0.45}]}, "end_over_the_start_eV": {"r²SCAN": 1.34, "HSE06": 1.31, "DD-PBE0": 1.32, "HISS": 1.47, "HSE06, relaxed": 1.32}, "barrier_eV": {"r²SCAN": 1.59, "HSE06": 1.58, "DD-PBE0": 1.59, "HISS": 1.71, "HSE06, relaxed": 1.58}, "barrier's_range_across_methods": {"eV": 0.13, "percent_of_their_mean": 8}, "zero-point_change_eV": -0.03, "rates": {"100 °C": {"prefactor_THz": 19.0, "log10_of_the_rate_per_second": {"r²SCAN": -8.2, "HSE06": -8.1, "DD-PBE0": -8.2, "HISS": -9.8, "HSE06, relaxed": -8.0}, "range_in_decades": 1.8, "H's_rate_over_D's": 1.3}, "250 °C": {"prefactor_THz": 17.0, "log10_of_the_rate_per_second": {"r²SCAN": -2.1, "HSE06": -2.0, "DD-PBE0": -2.1, "HISS": -3.3, "HSE06, relaxed": -2.0}, "range_in_decades": 1.3, "H's_rate_over_D's": 1.2}, "400 °C": {"prefactor_THz": 15.0, "log10_of_the_rate_per_second": {"r²SCAN": 1.3, "HSE06": 1.3, "DD-PBE0": 1.3, "HISS": 0.4, "HSE06, relaxed": 1.4}, "range_in_decades": 1.0, "H's_rate_over_D's": 1.2}}}]}], "note_on_the_runs": "A run of rough relaxations has up to four, with the time of all and the steps of the longest.", "run_times": ["rough r²SCAN relaxations of a search, in our DFT code, 17 runs (161 atoms): 290 to 651 s each on 8 vCPUs (AMD EPYC).", "rough r²SCAN bands, with their saddles and descents, in our DFT code, 35 runs (161 atoms): 69 to 1,662 s each on 8 vCPUs (AMD EPYC, Intel Xeon).", "r²SCAN saddle search and single point, in our DFT code, 3 runs (161 atoms): 181 to 219 s each on 8 vCPUs (AMD EPYC).", "single points in HSE06, DD-PBE0, HISS, with the search for lower states, in our DFT code, 6 runs (161 atoms): 36 to 112 s each on one H200.", "HSE06 saddle search and single point, in our DFT code, 3 runs (161 atoms): 25 to 34 s each on one H200.", "r²SCAN relaxation and single point, in our DFT code, 3 runs (161 atoms): 145 to 324 s each on 8 vCPUs (AMD EPYC, Intel Xeon).", "HSE06 relaxation and single point, in our DFT code, 3 runs (161 atoms): 20 s each on one H200.", "the whole cell's rough r²SCAN force constants, by finite differences, in our DFT code, 4 runs (161 atoms): 149 to 183 s each on one H200."]}